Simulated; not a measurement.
{"material": "Fd-3m NdMg₂(100) on F-43m AlP(100)", "family": "metals on semiconductors and insulators", "design": {"substrate": "AlP", "film": "NdMg2", "fit": 1}, "method": "One abrupt interface between two stoichiometric slabs in vacuum, at 0 K, with the film strained to the substrate. Indices are on the axes of each space group's standard setting. Each crystal was relaxed beforehand in r²SCAN+rVV10 in VASP. The learned potential PET-MAD ranked its faces and endings, and with D3 chose the arrangement, and but for magnetic metals and some other magnets set the film's thinning and inner displacements and each slab's far face, which DFT holds as they are. r²SCAN+rVV10 in our DFT code (PAW, 480 eV, dipole correction) relaxed up to 6 Å on each side of the interface, and the same atoms of each slab alone, for up to three pairs of endings. The values are those of the pair with the highest work of separation less the cost of its two cuts, which is the potential's less what the bare slabs gain in DFT. Band edges are those of the unstrained bulk crystals in HSE06, plus any spin–orbit shift from r²SCAN in VASP, lined up by the atoms' potentials in each slab's middle, and followed to the interface along any field there.", "check_against_measurements": {"summary": "The barriers were compared with published measurements on 249 pairs, whatever face was measured and with a pair's two barriers related by its measured gap, and were 0.45 eV off for electrons and 0.53 for holes (root mean square), with the largest misses on wide gaps. Their differences between two substrates under one metal beat predicting none, though for electrons only narrowly without the gaps of over 5 eV, but those between two metals on one substrate didn't: they were 0.44 eV off against 0.38, though 70% of those measured at 0.2 eV or more had the right sign. The works were compared with those of 62 pairs, mostly from liquid drops on ceramics or glass and then raised by 28% (the median by which the solid metals' calculated surface energies exceed their liquids' measured surface tensions), and were 0.76 J/m² too high on average, most of all on nitrides, SiC and diamond, and their differences were worse than predicting none (1.04 against 0.54 J/m²). The dipole is unchecked. Where two metals' barriers were calculated to differ by 0.65 eV or more, the measured difference was typically a third of that, so a ranking of metals is the calculation's, and may not hold in real contacts. The 25 electron barriers that were calculated at 0.6 eV or less, with 1.5 eV or more for holes, were 0.5 eV too low on average. About a fifth of the library was added after this comparison: most of its magnets, ordered alloys and semimetals, every crystal of over 24 atoms, and those with Pr, Nd or a noble gas. Eleven electron barriers with those metals, seven of them Cr's, were then 0.77 eV off, or 0.43 without Cr on BN, which was 2.2 eV too low. Three more were stopped unfinished.", "properties": {"electron barrier": {"bar": "missed, with an error in a change of substrate of 0.63 eV, against a bar of 0.40 and 1.31 for predicting no change", "least_change_taken_as_resolved": "0.65 eV"}, "hole barrier": {"bar": "missed, with an error in a change of substrate of 0.80 eV, against a bar of 0.40 and 1.71 for predicting no change", "least_change_taken_as_resolved": "0.8 eV"}}, "failed": {"a barrier's change between two metals on one substrate": "an error of 0.44 eV, against a bar of 0.40 and 0.38 for predicting no change", "work of separation": "an error in a change of 1.04 J/m², against a bar of 0.45 and 0.54 for predicting no change"}}, "known_limit": "Against measurements of liquid metals on crystals with a gap, this method's works of separation did worse than predicting no change. They are those of ideal, clean faces, and can be many times the measured ones, above all on diamond, SiC and nitrides. Our DFT code often warns that a k-mesh, which is shifted off Γ, lacks the crystal's symmetry. For 107 bulk crystals with that warning, the HSE06 gaps were within 0.1 eV of VASP's. Its effect on the slabs is untested.", "warnings": ["The 4f electrons of Nd are held in the core, as for a trivalent atom, by pslibrary's PAW files with an added f projector that was set by agreement with VASP.", "Nothing tests how far the two crystals would react in time, or whether this interface could be grown. Other faces, endings or oxygen contents can give very different values."], "caution": "Some of these results are doubtful; see the notes after them.", "substrate": {"formula": "AlP", "space_group": "F-43m", "lattice_lengths_A": [5.464, 5.464, 5.464], "face": "(100)", "cells_in_the_ending": 2, "outer_planes_before_relaxing": "P, Al₂ at 1.4 Å, P₂ at 2.7 Å", "on_the_relaxed_bare_face": "each element's outermost atom lies at a depth of 0.0 Å for P and 1.5 Å for Al", "hse06_gap_eV": 2.27, "r2scan_rvv10_gap_without_spin_orbit_coupling_eV": 1.86, "spin_orbit_coupling_included": false, "bare_ionisation_energy_eV": 7.1, "bare_electron_affinity_eV": 4.84}, "film": {"formula": "NdMg2", "space_group": "Fd-3m", "lattice_lengths_A": [8.653, 8.653, 8.653], "face": "(100)", "cells_in_the_ending": 1, "outer_planes_before_relaxing": "Nd, Mg₂ at 1.1 Å, Nd at 2.2 Å", "on_the_relaxed_bare_face": "each element's outermost atom lies at a depth of 0.0 Å for Nd and 0.7 Å for Mg", "note": "The lattice lengths are the unstrained crystal's, and the bare levels the strained film's.", "bare_work_function_eV": 3.07}, "fit": "4 cells of NdMg₂(100) on 10 of AlP(100), with [01-1] along [02-1], in 149.3 Å² and 212 atoms; the film is strained by −0.2% and −0.2% in the plane and +0.2% along its normal", "values": {"electron_barrier_eV": 0.47, "hole_barrier_eV": 1.79, "work_of_separation_J_per_m2": 2.38, "shortest_distance_across_A": 2.53, "interface_dipole_eV": -2.23}, "standard_errors": {"work_of_separation_J_per_m2": 0.16, "electron_barrier_eV": 0.08, "hole_barrier_eV": 0.08, "interface_dipole_eV": 0.52, "shortest_distance_across_A": 0.05}, "definitions": {"electron_barrier_eV": "The substrate's conduction edge less the Fermi level.", "hole_barrier_eV": "The Fermi level less the substrate's valence edge.", "work_of_separation_J_per_m2": "The energy to part the interface into two relaxed slabs, with the film still strained.", "shortest_distance_across_A": "The shortest distance between an atom of the substrate and one of the film.", "interface_dipole_eV": "How far joining raises the film's levels against the substrate's, from where a common vacuum level puts them.", "standard_errors": "Rough allowances for tied endings, a field in a slab, charge in r²SCAN's bands or a semimetal's gap on the k-mesh. They aren't statistical, and leave out the method's own error."}, "search": ["the learned potential PET-MAD, with D3's dispersion, relaxed 96 placings of 6 pairs of endings, and has a work of separation of 2.37 J/m² for this one", "AlP(100) is made neutral by a partly filled outer plane, and ends, before relaxing and in 2 cells of its face, in P, Al₂ at 1.4 Å, P₂ at 2.7 Å", "NdMg₂ ends, before relaxing and in one cell of its face, in Nd, Mg₂ at 1.1 Å, Nd at 2.2 Å", "the potential has no spin, and was given La in place of Nd"], "other_endings": ["in the same DFT with AlP ending in Al, P₂ at 1.4 Å, Al₂ at 2.7 Å, which ranks 0.08 J/m² behind: electron barrier 0.56 eV, hole barrier 1.70 eV, dipole −1.33 eV and work of separation 2.00 J/m², with a bare ionisation energy of 6.11 eV for AlP and Mg–P nearest across (its joined cell's furthest atom, of Nd, moved 1.58 Å; less sure, for a rearranged joined cell and a rearranged bare slab)", "in the same DFT with AlP ending in Al, P₂ at 1.4 Å, Al₂ at 2.7 Å and NdMg₂ ending in Mg, Nd at 1.1 Å, Mg₂ at 2.2 Å (the cut goes through a plane of Mg₂, and leaves it partly filled, with Mg), which ranks 0.16 J/m² behind: electron barrier 0.63 eV, hole barrier 1.63 eV, dipole −1.19 eV and work of separation 2.07 J/m², with a bare ionisation energy of 6.11 eV for AlP, a bare work function of 3.29 eV for NdMg₂ and Mg–P nearest across (its joined cell's furthest atom, of Mg, moved 3.36 Å; less sure, for a rearranged joined cell and a rearranged bare slab)", "another pair of endings ties with the first, in this ranking or in the potential's alone, so its values could have come first"], "bonding": "shortest distance across 2.53 Å (Mg–P, the film's atom first); contacts within 1.17 times their covalent radii and 0.7 Å of both atoms' shortest: Mg–P 5.4 per nm² at 2.53–2.80 Å, Nd–P 10.0 per nm² at 2.71–3.08 Å, Nd–Al 9.4 per nm² at 2.91–3.60 Å, Mg–Al 2.0 per nm² at 2.99–3.04 Å", "structure": {"cell_A": [[-3.863, 11.59, 0.0], [-11.59, -3.863, 0.0], [0.0, 0.0, 44.8]], "symbols": "P Al Al P P Al Al P P Al Al P P Al Al P P Al Al P P Al Al P P Al Al P P Al Al P P Al Al P P Al Al P P Al Al P P Al Al P P Al Al P P Al Al P P Al Al P P Al Al P P Al Al P P Al Al P P Al Al P P Al Al P P Al Al P P Al Al P P Al Al P P Al Al P P Al Al P P Al Al P P Al Al P P Al Al P P Al Al P P Al Al P P Al Al P P Al Al P P Al Al P P Al Al P P Al Al P Mg Mg Nd Mg Mg Nd Mg Mg Nd Mg Mg Nd Mg Mg Nd Mg Mg Nd Mg Mg Nd Mg Mg Nd Mg Mg Nd Mg Mg Nd Mg Mg Nd Mg Mg Nd Mg Mg Nd Mg Mg Nd Mg Mg Nd Mg Mg Nd Mg Mg Nd Mg Mg Nd Mg Mg Nd Mg Mg Nd Mg Mg Nd Mg Mg Nd Mg Mg Nd Mg Mg Nd", "substrate_atoms": 140, "positions_from_the_learned_potential_A": [[-9.66, 3.85, 6.57], [-7.23, -0.0, 8.26], [-8.22, 3.87, 8.26], [-7.73, 5.8, 9.53], [-7.72, 1.93, 9.53], [-9.66, 5.83, 10.91], [-9.66, 1.9, 10.91], [-9.66, 3.86, 12.25], [-5.8, 3.86, 12.29], [-11.59, 3.86, 13.63], [-7.73, 3.86, 13.63], [-7.73, 5.8, 15.0], [-7.73, 1.93, 15.0], [-5.8, 1.93, 16.36], [-9.66, 1.93, 16.36], [-9.66, 3.86, 17.73], [-5.8, 3.86, 17.73], [-11.59, 3.86, 19.09], [-7.73, 3.86, 19.09], [-7.73, 5.81, 20.43], [-7.66, 1.92, 20.43], [-9.63, 5.98, 21.79], [-9.64, 1.95, 21.69], [-9.42, 3.96, 22.98], [-5.69, 3.83, 23.18], [-7.73, -0.07, 24.83], [-7.65, 2.62, 23.72], [-7.85, 2.28, 26.0], [-13.52, 7.71, 6.57], [-11.1, 3.86, 8.26], [-12.09, 7.73, 8.26], [-7.73, -1.93, 9.53], [-11.59, 5.79, 9.53], [-9.66, -1.9, 10.91], [-13.52, 5.76, 10.91], [-13.52, 7.72, 12.25], [-9.66, 7.73, 12.29], [-3.86, 11.59, 13.63], [-11.59, 7.73, 13.63], [-7.73, -1.93, 15.0], [-11.59, 5.8, 15.0], [-9.66, 5.8, 16.36], [-13.52, 5.8, 16.36], [-13.52, 7.73, 17.73], [-9.66, 7.73, 17.73], [-3.86, 11.59, 19.09], [-11.59, 7.73, 19.09], [-7.71, -1.93, 20.51], [-11.59, 5.81, 20.48], [-9.63, -2.0, 21.85], [-13.56, 5.78, 21.8], [-13.56, 7.62, 23.28], [-9.78, 7.76, 23.39], [-11.39, 3.56, 24.07], [-11.72, 7.4, 24.82], [-11.61, 5.11, 25.9], [-1.93, 3.85, 6.57], [-14.96, 7.73, 8.26], [-12.09, 0.0, 8.26], [-11.59, 1.93, 9.53], [-11.59, -1.93, 9.53], [-13.52, 1.96, 10.91], [-1.93, 1.9, 10.91], [-1.93, 3.86, 12.25], [-9.66, 0.0, 12.29], [-3.86, 3.86, 13.63], [-11.59, -0.0, 13.63], [-11.59, 1.93, 15.0], [-11.59, -1.93, 15.0], [-9.66, -1.93, 16.36], [-1.93, 1.93, 16.36], [-1.93, 3.86, 17.73], [-9.66, -0.0, 17.73], [-3.86, 3.86, 19.09], [-11.59, -0.0, 19.09], [-11.64, 1.92, 20.46], [-11.53, -1.92, 20.46], [-2.02, 5.73, 21.79], [-1.81, 1.94, 21.85], [-1.94, 3.87, 23.27], [-9.54, 0.02, 23.18], [-3.9, 10.62, 24.75], [-11.51, 0.89, 24.19], [-11.45, 0.28, 26.42], [-5.79, 7.71, 6.57], [-3.37, 3.86, 8.26], [-4.36, 7.73, 8.26], [-3.87, 9.66, 9.53], [-3.86, 5.79, 9.53], [-5.79, 9.69, 10.91], [-5.79, 5.76, 10.91], [-5.79, 7.72, 12.25], [-13.52, 3.86, 12.29], [-7.73, 7.73, 13.63], [-3.86, 7.73, 13.63], [-3.86, 9.66, 15.0], [-3.86, 5.8, 15.0], [-1.93, 5.8, 16.36], [-5.8, 5.8, 16.36], [-5.8, 7.73, 17.73], [-13.52, 3.86, 17.73], [-7.73, 7.73, 19.09], [-3.86, 7.73, 19.09], [-3.92, 9.64, 20.47], [-3.94, 5.79, 20.46], [-5.88, 9.6, 21.83], [-5.86, 5.82, 21.84], [-6.1, 7.69, 23.28], [-13.57, 3.81, 23.11], [-3.85, 3.56, 24.77], [-4.01, 8.01, 24.33], [-4.3, 5.99, 25.65], [-5.79, -0.01, 6.57], [-7.23, 7.73, 8.26], [-4.36, 0.0, 8.26], [-3.87, 1.93, 9.53], [-7.72, 9.66, 9.53], [-5.79, 1.96, 10.91], [-9.66, 9.63, 10.91], [-5.79, -0.0, 12.25], [-1.93, 0.0, 12.29], [-7.73, -0.0, 13.63], [-3.86, -0.0, 13.63], [-3.86, 1.93, 15.0], [-7.73, 9.66, 15.0], [-5.8, 9.66, 16.36], [-9.66, 9.66, 16.36], [-5.8, -0.0, 17.73], [-1.93, -0.0, 17.73], [-7.73, -0.0, 19.09], [-3.86, -0.0, 19.09], [-3.76, 1.92, 20.47], [-7.82, 9.67, 20.5], [-5.7, 1.91, 21.76], [-5.84, -1.9, 21.97], [-5.77, 0.12, 23.36], [-1.67, -0.05, 23.14], [-7.98, 8.07, 24.96], [-3.55, 0.34, 24.37], [-7.66, 10.2, 25.97], [-6.65, -0.62, 38.23], [-3.77, 0.34, 38.23], [-8.11, 8.55, 37.2], [-8.6, 0.37, 36.15], [-11.48, 9.03, 36.14], [-5.21, -0.13, 35.17], [-6.66, 9.04, 33.97], [-9.55, 8.08, 33.97], [-2.31, 0.84, 32.86], [-8.59, 10.01, 31.78], [-5.69, 1.32, 31.78], [-11.0, 7.65, 30.63], [-6.66, -0.59, 29.55], [-3.69, 0.42, 29.64], [-7.93, 8.7, 28.36], [-8.88, 0.37, 27.47], [-7.39, -2.31, 27.07], [-5.21, 1.06, 26.68], [-8.59, 5.18, 38.23], [-5.7, 6.14, 38.23], [-6.18, 2.76, 37.2], [-10.53, 6.16, 36.15], [-9.55, 3.23, 36.14], [-7.14, 5.66, 35.17], [-4.73, 3.24, 33.97], [-7.62, 2.28, 33.97], [-4.24, 6.63, 32.86], [-6.65, 4.22, 31.78], [-7.62, 7.11, 31.78], [-9.1, 1.84, 30.65], [-8.72, 5.28, 29.59], [-5.74, 6.1, 29.56], [-6.81, 2.76, 28.83], [-9.95, 6.51, 27.2], [-9.9, 3.32, 27.3], [-6.96, 5.15, 25.64], [-0.86, 1.31, 38.23], [-9.56, -1.59, 38.23], [-13.91, 6.62, 37.2], [-2.8, 2.3, 36.15], [-5.69, 10.96, 36.14], [-11.01, -2.06, 35.17], [-12.45, 7.11, 33.97], [-3.76, 10.01, 33.97], [-8.1, -1.1, 32.86], [-14.38, 8.08, 31.78], [-11.48, -0.61, 31.78], [-5.14, 9.48, 30.58], [-0.79, 1.21, 29.55], [-9.48, -1.75, 29.48], [-13.61, 6.52, 27.74], [-1.96, 2.5, 26.99], [-5.49, 11.03, 27.24], [-10.32, -2.06, 25.43], [-2.79, 7.11, 38.23], [-11.49, 4.21, 38.23], [-11.98, 0.82, 37.2], [-4.73, 8.09, 36.15], [-3.76, 5.16, 36.14], [-12.94, 3.73, 35.17], [-10.52, 1.31, 33.97], [-1.82, 4.22, 33.97], [-10.04, 4.7, 32.86], [-12.45, 2.28, 31.78], [-13.42, 5.18, 31.78], [-3.26, 3.63, 30.68], [-2.83, 7.04, 29.55], [-11.56, 4.26, 29.59], [-11.9, 0.83, 29.05], [-4.72, 7.99, 27.33], [-4.09, 4.43, 27.65], [-13.22, 2.65, 26.22]], "relaxed_positions_A": [[-9.66, 3.85, 6.57], [-7.23, -0.0, 8.26], [-8.22, 3.87, 8.26], [-7.73, 5.8, 9.53], [-7.72, 1.93, 9.53], [-9.66, 5.83, 10.91], [-9.66, 1.9, 10.91], [-9.66, 3.86, 12.25], [-5.8, 3.86, 12.29], [-11.59, 3.86, 13.63], [-7.73, 3.86, 13.63], [-7.73, 5.8, 15.0], [-7.73, 1.93, 15.0], [-5.8, 1.93, 16.36], [-9.66, 1.93, 16.36], [-9.66, 3.86, 17.73], [-5.8, 3.86, 17.73], [-11.59, 3.86, 19.09], [-7.73, 3.86, 19.09], [-7.72, 5.81, 20.45], [-7.66, 1.92, 20.43], [-9.62, 5.96, 21.82], [-9.64, 1.91, 21.7], [-9.5, 3.91, 22.96], [-5.67, 3.85, 23.25], [-7.7, 0.13, 24.73], [-7.68, 2.8, 23.86], [-7.66, 2.32, 26.12], [-13.52, 7.71, 6.57], [-11.1, 3.86, 8.26], [-12.09, 7.73, 8.26], [-7.73, -1.93, 9.53], [-11.59, 5.79, 9.53], [-9.66, -1.9, 10.91], [-13.52, 5.76, 10.91], [-13.52, 7.72, 12.25], [-9.66, 7.73, 12.29], [-3.86, 11.59, 13.63], [-11.59, 7.73, 13.63], [-7.73, -1.93, 15.0], [-11.59, 5.8, 15.0], [-9.66, 5.8, 16.36], [-13.52, 5.8, 16.36], [-13.52, 7.73, 17.73], [-9.66, 7.73, 17.73], [-3.86, 11.59, 19.09], [-11.59, 7.73, 19.09], [-7.72, -1.94, 20.49], [-11.57, 5.81, 20.47], [-9.65, -1.99, 21.85], [-13.54, 5.82, 21.78], [-13.54, 7.65, 23.29], [-9.73, 7.75, 23.41], [-11.46, 3.63, 24.09], [-11.68, 7.42, 24.82], [-11.57, 5.19, 25.92], [-1.93, 3.85, 6.57], [-14.96, 7.73, 8.26], [-12.09, 0.0, 8.26], [-11.59, 1.93, 9.53], [-11.59, -1.93, 9.53], [-13.52, 1.96, 10.91], [-1.93, 1.9, 10.91], [-1.93, 3.86, 12.25], [-9.66, 0.0, 12.29], [-3.86, 3.86, 13.63], [-11.59, 0.0, 13.63], [-11.59, 1.93, 15.0], [-11.59, -1.93, 15.0], [-9.66, -1.93, 16.36], [-1.93, 1.93, 16.36], [-1.93, 3.86, 17.73], [-9.66, 0.0, 17.73], [-3.86, 3.86, 19.09], [-11.59, 0.0, 19.09], [-11.64, 1.91, 20.45], [-11.54, -1.92, 20.45], [-2.03, 5.74, 21.79], [-1.82, 1.93, 21.87], [-1.94, 3.87, 23.24], [-9.6, 0.02, 23.2], [-3.81, 10.71, 24.73], [-11.57, 0.91, 24.23], [-11.42, 0.33, 26.47], [-5.79, 7.71, 6.57], [-3.37, 3.86, 8.26], [-4.36, 7.73, 8.26], [-3.87, 9.66, 9.53], [-3.86, 5.79, 9.53], [-5.79, 9.69, 10.91], [-5.79, 5.76, 10.91], [-5.79, 7.72, 12.25], [-13.52, 3.86, 12.29], [-7.73, 7.73, 13.63], [-3.86, 7.73, 13.63], [-3.86, 9.66, 15.0], [-3.86, 5.8, 15.0], [-1.93, 5.8, 16.36], [-5.8, 5.8, 16.36], [-5.8, 7.73, 17.73], [-13.52, 3.86, 17.73], [-7.73, 7.73, 19.09], [-3.86, 7.73, 19.09], [-3.91, 9.65, 20.46], [-3.95, 5.8, 20.45], [-5.87, 9.63, 21.83], [-5.85, 5.83, 21.89], [-6.03, 7.75, 23.28], [-13.57, 3.85, 23.06], [-3.76, 3.52, 24.81], [-3.95, 8.06, 24.36], [-4.08, 6.07, 25.71], [-5.79, -0.01, 6.57], [-7.23, 7.73, 8.26], [-4.36, 0.0, 8.26], [-3.87, 1.93, 9.53], [-7.72, 9.66, 9.53], [-5.79, 1.96, 10.91], [-9.66, 9.63, 10.91], [-5.79, -0.0, 12.25], [-1.93, 0.0, 12.29], [-7.73, 0.0, 13.63], [-3.86, 0.0, 13.63], [-3.86, 1.93, 15.0], [-7.73, 9.66, 15.0], [-5.8, 9.66, 16.36], [-9.66, 9.66, 16.36], [-5.8, 0.0, 17.73], [-1.93, 0.0, 17.73], [-7.73, 0.0, 19.09], [-3.86, 0.0, 19.09], [-3.78, 1.93, 20.49], [-7.8, 9.66, 20.48], [-5.73, 1.9, 21.83], [-5.84, -1.96, 21.95], [-5.77, 0.02, 23.26], [-1.66, -0.04, 23.16], [-7.89, 8.07, 24.96], [-3.63, 0.24, 24.3], [-7.61, 10.2, 25.99], [-6.57, -0.59, 38.29], [-3.68, 0.37, 38.29], [-8.03, 8.57, 37.26], [-8.51, 0.39, 36.21], [-11.4, 9.05, 36.21], [-5.13, -0.11, 35.23], [-6.57, 9.06, 34.03], [-9.47, 8.1, 34.03], [-2.22, 0.86, 32.93], [-8.5, 10.04, 31.84], [-5.6, 1.34, 31.84], [-10.9, 7.66, 30.68], [-6.55, -0.55, 29.59], [-3.6, 0.45, 29.67], [-7.88, 8.76, 28.36], [-8.81, 0.42, 27.49], [-7.3, -2.28, 27.11], [-4.98, 1.15, 26.72], [-8.5, 5.2, 38.29], [-5.61, 6.16, 38.29], [-6.1, 2.78, 37.26], [-10.44, 6.19, 36.21], [-9.47, 3.26, 36.21], [-7.06, 5.69, 35.23], [-4.64, 3.27, 34.03], [-7.54, 2.31, 34.03], [-4.16, 6.65, 32.93], [-6.57, 4.24, 31.84], [-7.54, 7.14, 31.84], [-9.04, 1.81, 30.8], [-8.62, 5.3, 29.68], [-5.67, 6.14, 29.62], [-6.63, 2.85, 28.89], [-9.84, 6.5, 27.25], [-9.72, 3.38, 27.38], [-6.73, 5.17, 25.82], [-0.77, 1.34, 38.29], [-9.48, -1.56, 38.29], [-13.82, 6.64, 37.26], [-2.72, 2.32, 36.21], [-5.6, 10.98, 36.21], [-10.92, -2.04, 35.23], [-12.37, 7.13, 34.03], [-3.67, 10.03, 34.03], [-8.02, -1.07, 32.93], [-14.3, 8.1, 31.84], [-11.4, -0.59, 31.84], [-5.05, 9.5, 30.61], [-0.72, 1.24, 29.64], [-9.4, -1.72, 29.52], [-13.54, 6.56, 27.78], [-1.84, 2.52, 27.08], [-5.42, 11.03, 27.29], [-10.21, -1.98, 25.46], [-2.71, 7.13, 38.29], [-11.41, 4.23, 38.29], [-11.89, 0.85, 37.26], [-4.65, 8.12, 36.21], [-3.67, 5.19, 36.21], [-12.85, 3.76, 35.23], [-10.44, 1.34, 34.03], [-1.74, 4.24, 34.03], [-9.95, 4.72, 32.93], [-12.37, 2.31, 31.84], [-13.33, 5.21, 31.84], [-3.21, 3.69, 30.74], [-2.72, 7.07, 29.64], [-11.47, 4.29, 29.64], [-11.8, 0.89, 29.09], [-4.64, 7.98, 27.44], [-3.9, 4.53, 27.72], [-13.07, 2.77, 26.43]], "largest_force_eV_per_A": 0.077}, "notes_on_the_results": {"warnings": ["Alone, the slab of AlP has states deep in its gap, as a face that isn't fully reconstructed does. Its bare levels, the dipole and the work may therefore be far from a real surface's, and so may the line-up where the crystals hardly bond.", "The joined cell has rearranged, moving an atom of P in AlP by 2.3 Å and an atom of Nd in NdMg₂ by 1.3 Å, and another search could end elsewhere.", "The crystals have begun to react or mix, and the values include that. These atoms have lost at least half of their shortest bonds to their own crystal, and are bonded to the other: 1 P of AlP (from Al to Mg).", "Alone, the slab of AlP has rearranged, moving an atom of P by 4.0 Å. Its bare levels are that slab's, and the work is measured against it."]}, "run_times": ["structure search with the learned potential PET-MAD and D3 (212 atoms): 1,054 s on 16 vCPUs (AMD EPYC).", "r²SCAN+rVV10 potentials and edges of a bulk crystal in our DFT code (2 atoms): 12 s on 16 vCPUs (AMD EPYC).", "HSE06 band edges of a bulk crystal in our DFT code (2 atoms): 4 s on 16 vCPUs (AMD EPYC).", "r²SCAN+rVV10 relaxation of a slab in our DFT code, 7 runs (72 to 212 atoms): 113 to 1,439 s each on 16 vCPUs (AMD EPYC).", "r²SCAN+rVV10 single point of a slab in our DFT code, 3 runs (212 atoms): 379 to 459 s each on 60 vCPUs (Intel Xeon).", "r²SCAN+rVV10 single point of a slab in our DFT code, 4 runs (72 to 140 atoms): 148 to 262 s each on 16 vCPUs (AMD EPYC)."]}